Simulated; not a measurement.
{"formula": "FrPtP", "space_group": "P2_1/c", "property": "relaxed structure and formation energy", "method": {"name": "r²SCAN+rVV10", "program": "our DFT code", "known_error": "On compounds with a large volume per atom in our tests, it missed measured formation enthalpies by 0.06 eV per atom and volumes by 1.7% on average."}, "notes": ["A learned potential took the relaxation's first steps, and DFT finished it. No distortion of lower symmetry was looked for, except any that an order of spins or orbitals brings, so the crystal may be unstable against one.", "The values with spin–orbit coupling rest on a further run, with no atom moved. All the others leave it out. In our tests on six compounds, our DFT code and VASP differed by 0.01 eV per atom on average in the coupling's effect on the formation energy.", "The hull is built from a list of measured and predicted phases of these elements, in the same method. Most of those were relaxed by a learned potential and then loosely by DFT, which in a few left the potential's cell as it was.", "The states at the Fermi level are averaged over about 0.1 eV.", "Our list of phases has no other structure of this formula, so none was compared.", "Nearly all the compounds of Fr from which the hull is built are copies of like elements' compounds, so a missing competing phase is likelier than usual.", "Francium has no stable isotope, so this crystal is radioactive."], "values": {"formation_energy_eV_per_atom": -0.665, "energy_above_hull_meV_per_atom": 0, "band_gap_eV": 0.0, "states_at_fermi_level_per_eV_per_atom": 0.18, "unenhanced_sommerfeld_coefficient_mJ_per_K2_per_mol_of_atoms": 0.42, "density_g_per_cm3": 8.63, "volume_Å3_per_atom": 28.8, "magnetic_order": "none", "formation_energy_with_spin_orbit_eV_per_atom": -0.647, "band_gap_with_spin_orbit_eV": 0.0, "states_at_fermi_level_with_spin_orbit_per_eV_per_atom": 0.19, "dimensions_of_bonding": 3, "is_polar": false, "nearest_neighbours_Å": {"Pt–P": 2.29, "Fr–Pt": 3.36}, "neighbours": {"Fr": "6 Pt at 3.36 to 4.15 Å, 6 P at 3.53 to 4.11 Å and 5 Fr (1 at 3.96, 2 at 4.03 and 2 at 4.07 Å) [1 more P at 4.27 Å]", "Pt": "3 P (1 at 2.29 and 2 at 2.32 Å), 1 Pt at 2.80 Å and 6 Fr at 3.36 to 4.15 Å [PtP₃ trigonal plane; 4 more Pt at 3.83 to 4.11 Å]", "P": "3 Pt (1 at 2.29 and 2 at 2.32 Å) and 6 Fr at 3.53 to 4.11 Å"}, "lowest_mixture_of_other_formulas": [{"formula": "Fr2Pt3P2", "space_group": "C2/m", "share_of_atoms": 0.583, "formation_energy_eV_per_atom": -0.575, "structure_is_by_analogy": true}, {"formula": "Fr2PtP2", "space_group": "Cmcm", "share_of_atoms": 0.417, "formation_energy_eV_per_atom": -0.629, "structure_is_by_analogy": true}], "energy_above_that_mixture_meV_per_atom": -68}, "structure": {"cell": {"a": 7.477, "b": 6.768, "c": 7.482, "beta": 114.1}, "sites": [["Fr", "4e", 0.1484, 0.132, 0.3674], ["Pt", "4e", 0.4464, 0.6245, 0.3373], ["P", "4e", 0.345, 0.6466, 0.5912]], "relaxed_in": "r²SCAN+rVV10", "before_relaxation": {"source": "a guess, made by putting other elements into another crystal's structure, with its cell estimated from like compounds, by learned potentials and a fit to DFT's volumes", "space_group": "P2_1/c", "cell": {"a": 7.584, "b": 7.013, "c": 7.7, "beta": 116.78}, "sites": [["Fr", "4e", 0.1511, 0.1062, 0.3546], ["Pt", "4e", 0.4447, 0.6233, 0.3443], ["P", "4e", 0.364, 0.6517, 0.6041]]}}, "notes_on_the_results": {"notes": ["Through its 3 P, Pt shares an edge with 1 Pt, and corners with 4 Pt (Pt–P–Pt 112 to 126°). That count leaves out Fr.", "The formation energy is relative to bcc Fr (a calculated form, as the solid has never been made), fcc Pt and black P (measured enthalpies usually start from red P or else from white P, which lies higher).", "The relaxed crystal is itself among the listed phases, one built by analogy with a form of CsPtP.", "No lower state came from starting with parallel spins.", "It has no gap, as the valence and conduction bands overlap, by at least 0.27 eV.", "With spin–orbit coupling it has no gap, as the valence and conduction bands overlap by at least 0.31 eV. Without it there is none, as they overlap by at least 0.27 eV. The two overlaps come from different k-points, so a change in them needn't all be the coupling's."]}, "run_times": {"relaxation_and_ground_state": ["The learned potential PET-MAD, first guess at the structure, which DFT may not use (12 atoms): 13 s on 4 vCPUs (AMD EPYC).", "Our DFT code, r²SCAN+rVV10 single point (12 atoms, 36 k-points, spin-polarised): 2.1 min on 4 vCPUs (Intel Xeon).", "Our DFT code, r²SCAN+rVV10 single point, 4 runs (12 atoms): from 17 s to 67 s (both of those: 90 k-points, spin-polarised, light settings) on 16 vCPUs, summing to 2.4 min.", "Our DFT code, r²SCAN+rVV10 relaxation (12 atoms, 120 k-points, 9 steps): 3.5 min on 16 vCPUs (Intel Xeon).", "Our DFT code, r²SCAN+rVV10 single point with band energies, 3 runs (12 atoms, 150 k-points): from 28 s (bands at 10 k-points) to 85 s (bands at 199 k-points) on 16 vCPUs (Intel Xeon), summing to 2.5 min.", "Our DFT code, r²SCAN+rVV10 single point with density of states (12 atoms, 64 k-points, 512-point k-mesh for the density of states): 58 s on 16 vCPUs (Intel Xeon).", "Our DFT code, r²SCAN+rVV10+SOC single point with density of states (12 atoms, 64 k-points, 512-point k-mesh for the density of states): 13 min on 16 vCPUs (Intel Xeon).", "Our DFT code, r²SCAN+rVV10+SOC single point with band energies (12 atoms, 64 k-points, bands at 14 k-points): 3.5 min on 16 vCPUs (Intel Xeon).", "Together these used 7.0 vCPU-hours."]}}